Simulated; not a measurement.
{"formula": "Tc3Se4F", "space_group": "P-1", "property": "Bader charges", "method": {"name": "r²SCAN+rVV10, with Bader's analysis of the density", "program": "our DFT code", "known_error": "In our tests on over 100 crystals, our DFT code's and VASP's mean charges of an element differed by 0.01 e in the median, and by about 0.3 e at most, in perchlorates, where our DFT code's match a calculation with all the electrons."}, "notes": ["Sites are numbered by element in the order of the structure's list, and are given only where an element's atoms differ by 0.05 e or more.", "A Bader charge is not an oxidation state: in a salt it's usually smaller, and in an alloy it also counts how the atoms share the space.", "Our own script averages the atoms' charges, and gives any maximum of the density on a bond between two like atoms of a non-metal or metalloid to those atoms."], "caution": "The crystal's structure or ground state is in some doubt; see the notes after the results.", "structure": {"cell": {"a": 6.587, "b": 6.606, "c": 8.413, "alpha": 74.03, "beta": 64.3, "gamma": 85.7}, "sites": [["Tc", "2i", 0.1125, 0.2475, 0.4612], ["Tc", "2i", 0.1891, 0.6415, 0.2589], ["Tc", "2i", 0.2157, 0.5335, 0.5747], ["Se", "2i", 0.0856, 0.3548, 0.1627], ["Se", "2i", 0.139, 0.157, 0.7597], ["Se", "2i", 0.2985, 0.905, 0.3775], ["Se", "2i", 0.5028, 0.4172, 0.2921], ["F", "2i", 0.3861, 0.7885, 0.0077]], "relaxed_in": "r²SCAN+rVV10", "starting_structure": "a guess, made by putting other elements into another crystal's structure, and relaxing or resizing it with learned potentials"}, "values": {"mean_charges_e": {"Tc": 0.75, "Se": -0.4, "F": -0.67}, "charges_of_unlike_sites_e": {"Tc1": 0.64, "Tc2": 0.98, "Tc3": 0.64, "Se1": -0.36, "Se2": -0.37, "Se3": -0.44, "Se4": -0.43}, "mean_basin_volumes_Å3": {"Tc": 13.2, "Se": 25.8, "F": 15.7}}, "ground_state": {"method": "r²SCAN+rVV10", "program": "our DFT code", "energy_above_hull_meV_per_atom": 0, "magnetic_order": "none"}, "notes_on_the_results": {"notes": ["The remaining notes are on the crystal's structure and ground state.", "At its size, the gap in r²SCAN+rVV10 is typically 20 to 40% too narrow, by our tests, and can be under half the real one."]}, "run_times": {"this_property": ["Our DFT code, r²SCAN+rVV10 single point with Bader charges (16 atoms, 144 k-points): 62 s on 16 vCPUs (Intel Xeon)."]}}